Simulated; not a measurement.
{"series": "Paramagnetic pairs with a vacancy of Si in SiGe, ordered as zinc blende (the real alloy is random), at the charge -2", "what_changes": "its partner (a small v is a vacancy)", "about": "These values are gathered from the members' own records, and the series may have further members that aren't given here. A pair of members is compared in the methods that have both. The methods disagree on it if two put it in opposite orders, each by more than any stated margin, and it's otherwise too close to tell if one is within that margin. Signs are counted likewise. A percentage is null where the mean size is within the margin. Agreement between methods doesn't show that they're right.", "quantities": [{"quantity": "the principal hyperfine coupling of ⁷³Ge, for the shell and along the axis where it's largest in HSE06, in MHz", "methods_and_checks": ["These are calculated by DFT in VASP, in HSE06, a dielectric-dependent PBE0, r²SCAN and PBEsol, all at HSE06's static structure, with no spin–orbit coupling. Even in the hybrids, a small isotropic part can be off by tens of per cent or more for that reason, as each record's tests on radicals show. Each cell has one k-point. For the same spin density a coupling goes as 1/S. Against measured couplings, HSE06's median error in size was 7% for nuclei other than transition-metal guests' own, which passed our check, and 39% for those, which missed it: d³ and d⁵ ions were too small, and the d⁷ and d⁸ ions of Co, Ni and Cu too large."], "members": [{"member": "H_i, S = 1/2", "note": "In PBEsol this coupling differs between the one k-point and a mesh by 11% of the larger.", "HSE06": -217.0, "DD-PBE0": -188.0, "r²SCAN": -201.0, "PBEsol": -158.0}, {"member": "P_Ge, S = 1/2", "HSE06": -231.0, "DD-PBE0": -201.0, "r²SCAN": -214.0}, {"member": "v_Ge, S = 1", "note": "another state is close", "HSE06": -126.0, "DD-PBE0": -105.0, "r²SCAN": -115.0, "PBEsol": -87.2}]}, {"quantity": "the principal hyperfine coupling of ²⁹Si, for the shell and along the axis where it's largest in HSE06, in MHz", "methods_and_checks": ["These are calculated by DFT in VASP, in HSE06, a dielectric-dependent PBE0, r²SCAN and PBEsol, all at HSE06's static structure, with no spin–orbit coupling. Even in the hybrids, a small isotropic part can be off by tens of per cent or more for that reason, as each record's tests on radicals show. Each cell has one k-point. For the same spin density a coupling goes as 1/S. Against measured couplings, HSE06's median error in size was 7% for nuclei other than transition-metal guests' own, which passed our check, and 39% for those, which missed it: d³ and d⁵ ions were too small, and the d⁷ and d⁸ ions of Co, Ni and Cu too large."], "members": [{"member": "H_i, S = 1/2", "HSE06": -69.5, "DD-PBE0": -60.4, "r²SCAN": -70.6, "PBEsol": -50.2}, {"member": "P_Ge, S = 1/2", "HSE06": -75.1, "DD-PBE0": -65.4, "r²SCAN": -76.1, "PBEsol": -53.1}, {"member": "v_Ge, S = 1", "note": "another state is close. In PBEsol this coupling differs between the one k-point and a mesh by 37% of the larger.", "HSE06": -33.0, "DD-PBE0": -58.1, "r²SCAN": -55.4, "PBEsol": -81.5}], "agreement": {"margin": 1.0, "all methods": {"on_each_member's_sign": {"agree": 3, "disagree": 0}, "on_each_pair's_order": {"agree": 1, "disagree": 2}}, "DD-PBE0 against HSE06": {"on_each_member's_sign": {"agree": 3, "disagree": 0}, "on_each_pair's_order": {"agree": 3, "disagree": 0}, "mean_difference": -2.1, "mean_absolute_difference_as_percent_of_the_mean_size": 24.7, "mean_absolute_difference_in_changes_between_members_as_percent_of_their_mean_size": 82.7}, "r²SCAN against HSE06": {"on_each_member's_sign": {"agree": 3, "disagree": 0}, "on_each_pair's_order": {"agree": 3, "disagree": 0}, "mean_difference": -8.17, "mean_absolute_difference_as_percent_of_the_mean_size": 13.8, "mean_absolute_difference_in_changes_between_members_as_percent_of_their_mean_size": 50.8}, "PBEsol against HSE06": {"on_each_member's_sign": {"agree": 3, "disagree": 0}, "on_each_pair's_order": {"agree": 1, "disagree": 2}, "mean_difference": -2.4, "mean_absolute_difference_as_percent_of_the_mean_size": 50.6, "mean_absolute_difference_in_changes_between_members_as_percent_of_their_mean_size": 167.5}}}]}